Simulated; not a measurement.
{"subject": "Segregation of Zn to the Σ9 (114)[1-10] symmetric tilt boundary of Mo (bcc)", "series": ["Guests at the Σ9 (114)[1-10] symmetric tilt boundary of Mo (bcc), in which the guest changes", "Zn at the grain boundaries of Mo (bcc), in which the boundary changes", "Zn at the Σ9 (114)[1-10] symmetric tilt boundary of bcc metals, in which the host changes"], "method": "Plane-wave PAW r²SCAN, at a cutoff of 450 eV, with no spin–orbit coupling, zero-point energy or entropy. The periodic cell has 144 sites and one guest for every 0.84 nm² of the boundary, 8.9 Å from its images. Its size is fixed, and its second boundary, whose atoms are held, is 13.6 Å away. The learned potential PET-MAD proposed forms at the boundary from 25 starts. r²SCAN relaxed 6 of those forms, mostly the likeliest to be lowest. The perfect crystal, in a cell of 128 sites, was searched likewise. The starts had the guest both on sites and in holes, and an atom that it replaces goes to the perfect crystal. A guest beside a vacancy wasn't tried, and a large one may lie lower there. Relaxations ran to 0.015 eV/Å, looser than the program's default, on 5 k-points with a Gaussian smearing of 0.25 eV. Each energy is a single point on 24 k-points, at a smearing of 0.15 eV, with a search for lower electronic states, extrapolated to no smearing. In those the program solves a few k-points and interpolates to the rest, which isn't its default, and the search's trials take a coarser mesh. The other cells' meshes are about as dense. The other methods are such single points on r²SCAN's lowest structures, scaled to their own volume of Mo: PBEsol (300 eV, lengths × 0.9932) and RPBE (300 eV, lengths × 1.008). Neighbours are an element's atoms up to 1.25 times as far as its nearest. A segregation energy is a form's energy less that of the guest's lowest form in the perfect crystal, so a negative one means that the boundary binds it. Whether the guest would dissolve or precipitate isn't tested.", "known_errors": "In our tests on 14 cases in metals, twice the area moved the lowest segregation energy by 0.04 eV on average (6% of the mean size, and at most 0.20 eV), and the change in the work of separation by 0.05 eV on average (5% of the mean size, and at most 0.39 eV). Harder searches on other potentials found a form over 0.05 eV lower, in the bulk or at the boundary, in none of 40 random cases, and on the faces in 1 of 40.", "lab_check": "This sort missed its lab check, of segregation energies in metals. Differences between guests' enthalpies in one metal were off by 0.43 eV, or 139% of their measured size. The median of three of our higher-energy boundaries stood for a polycrystal. Ours is the lowest site's energy at 0 K, while a measurement is made hot, and averages over many sites.", "clean_boundary": {"method": "r²SCAN", "crystal": "bcc", "sigma": 9, "disorientation_deg": 38.94, "energy_J_m2": 2.092, "excess_volume_A": 0.28, "work_of_separation_J_m2": 4.62, "roomiest_hole_radius_A": 2.16, "roomiest_hole_radius_in_the_bulk_A": 1.76, "repeat_in_coincidence_cells": 1, "found_by": "A search of 4,079 trials on interatomic potentials, ranked by the learned PET-MAD, varied the grains' slide, the boundary's number of atoms and its repeat, at the crystal's composition. r²SCAN relaxed the lowest candidates, and this is the lowest of those that ended soundly, or the simplest that ties with it."}, "in_the_perfect_crystal": [{"form": "in place of Mo", "r²SCAN": {"site_without_the_guest": {"neighbours": "14 Mo at a mean 2.91 Å", "Voronoi_volume_A3": 15.6}, "guest_to_neighbours_A": {"Mo": [2.76, 2.76, 2.76, 2.76, 2.76, 2.76, 2.76, 2.76, 3.11, 3.11, 3.11, 3.11, 3.11, 3.11]}, "guest_Voronoi_volume_A3": 15.9, "largest_move_of_the_host_A": 0.04, "guest_Bader_charge_e": -0.15}}], "at_the_boundary": [{"form": "in place of Mo, on the plane (the tightest site)", "such_places_per_nm2": 4.75, "r²SCAN": {"site_without_the_guest": {"neighbours": "11 Mo at a mean 2.78 Å", "Voronoi_volume_A3": 15.1}, "guest_to_neighbours_A": {"Mo": [2.57, 2.6, 2.65, 2.65, 2.66, 2.66, 2.67, 2.86, 2.86, 2.99, 2.99]}, "guest_Voronoi_volume_A3": 14.7, "largest_move_of_the_host_A": 0.16, "guest_Bader_charge_e": -0.48, "segregation_energy_eV": -0.73}}, {"form": "in place of Mo, 0.3 Å from the plane (the roomiest site)", "such_places_per_nm2": 4.75, "r²SCAN": {"site_without_the_guest": {"neighbours": "12 Mo at a mean 3.05 Å", "Voronoi_volume_A3": 19.3}, "guest_to_neighbours_A": {"Mo": [2.77, 2.91, 2.92, 3.0, 3.0, 3.04, 3.05, 3.09, 3.09, 3.11, 3.25, 3.33, 3.33, 3.42, 3.42]}, "guest_Voronoi_volume_A3": 19.6, "largest_move_of_the_host_A": 0.07, "guest_Bader_charge_e": 0.05, "segregation_energy_eV": -0.42}}, {"form": "in place of Mo, 1.3 Å from the plane", "such_places_per_nm2": 4.75, "r²SCAN": {"site_without_the_guest": {"neighbours": "11 Mo at a mean 2.84 Å", "Voronoi_volume_A3": 16.3}, "guest_to_neighbours_A": {"Mo": [2.58, 2.64, 2.64, 2.71, 2.71, 2.71, 2.76, 2.9, 3.0, 3.0, 3.0]}, "guest_Voronoi_volume_A3": 15.8, "largest_move_of_the_host_A": 0.14, "guest_Bader_charge_e": -0.36, "segregation_energy_eV": -0.3}}, {"form": "in place of Mo, 1.9 Å from the plane", "such_places_per_nm2": 4.75, "r²SCAN": {"site_without_the_guest": {"neighbours": "9 Mo at a mean 2.82 Å", "Voronoi_volume_A3": 16.7}, "guest_to_neighbours_A": {"Mo": [2.59, 2.66, 2.67, 2.75, 2.75, 2.82, 3.03, 3.03, 3.11, 3.19, 3.19]}, "guest_Voronoi_volume_A3": 17.2, "largest_move_of_the_host_A": 0.07, "guest_Bader_charge_e": -0.21, "segregation_energy_eV": -0.18}}, {"form": "in place of Mo, 2.9 Å from the plane", "such_places_per_nm2": 4.75, "r²SCAN": {"site_without_the_guest": {"neighbours": "14 Mo at a mean 2.91 Å", "Voronoi_volume_A3": 15.7}, "guest_to_neighbours_A": {"Mo": [2.7, 2.7, 2.7, 2.78, 2.78, 2.82, 2.84, 2.88, 2.99, 3.01, 3.01, 3.12, 3.18, 3.18]}, "guest_Voronoi_volume_A3": 15.9, "largest_move_of_the_host_A": 0.07, "guest_Bader_charge_e": -0.14, "segregation_energy_eV": -0.04}}, {"form": "in place of Mo, 3.6 Å from the plane", "such_places_per_nm2": 4.75, "r²SCAN": {"site_without_the_guest": {"neighbours": "13 Mo at a mean 2.89 Å", "Voronoi_volume_A3": 15.7}, "guest_to_neighbours_A": {"Mo": [2.71, 2.72, 2.74, 2.74, 2.74, 2.76, 2.77, 2.77, 3.04, 3.09, 3.09, 3.13, 3.13]}, "guest_Voronoi_volume_A3": 15.9, "largest_move_of_the_host_A": 0.41, "guest_Bader_charge_e": -0.22, "segregation_energy_eV": 0.15}}], "lowest_form": {"segregation_energy_eV": {"r²SCAN": -0.73, "PBEsol": -0.66, "RPBE": -0.56}, "agreement": "The methods agree on the sign. In r²SCAN, PBEsol and RPBE the boundary binds the guest. They span 0.17 eV, or 23% of the largest."}, "cohesion": {"method": "The cell is parted at the weakest cut that was found for the clean boundary (others may be as weak) by 13 Å of vacuum, with a dipole correction, and relaxed. The change in the work of separation is the guest's energy on the faces less that in its lowest form at the boundary (Rice and Wang's measure), so a positive one strengthens it and a negative one embrittles it. This is ideal brittle parting, with no plasticity, and it matters only as far as the guest gathers there. r²SCAN relaxed 3 of the potential's forms on the faces.", "lab_check": "This sort passed its lab check, of the sign of a guest's effect on cohesion in metals. Most of those measurements are loose, and the size of the change is unchecked.", "with_the_guest_in_its_lowest_form_on_or_just_under_either_face": {"form": "added, 0.8 Å beyond the outermost plane of a face", "r²SCAN": {"guest_to_neighbours_A": {"Mo": [2.65, 2.71, 2.71, 2.77, 3.02, 3.02, 3.02]}, "largest_move_of_the_host_A": 0.1, "guest_Bader_charge_e": -0.25, "change_in_work_function_eV": 0.18, "segregation_energy_eV": -1.82}, "change_in_work_of_separation_eV_per_guest": {"r²SCAN": -1.08, "PBEsol": -1.12, "RPBE": -1.21}, "at_this_coverage": {"r²SCAN": {"J_m2": -0.21, "percent_of_the_clean_work": -4.4}}, "agreement": "The methods agree on the sign. In r²SCAN, PBEsol and RPBE it lowers the work of separation of the boundary. They span 0.13 eV, or 11% of the largest."}, "with_the_guest_left_where_that_cut_finds_it": {"form": "in place of Mo, in the outermost plane of a face", "r²SCAN": {"site_without_the_guest": {"neighbours": "5 Mo at a mean 2.65 Å"}, "guest_to_neighbours_A": {"Mo": [2.59, 2.71, 2.71, 2.74, 2.99, 3.11, 3.12]}, "largest_move_of_the_host_A": 0.08, "guest_Bader_charge_e": -0.27, "change_in_work_function_eV": 0.01, "segregation_energy_eV": -1.67}, "change_in_work_of_separation_eV_per_guest": {"r²SCAN": -0.94, "PBEsol": -0.99, "RPBE": -1.08}, "at_this_coverage": {"r²SCAN": {"J_m2": -0.18, "percent_of_the_clean_work": -3.9}}, "agreement": "The methods agree on the sign. In r²SCAN, PBEsol and RPBE it lowers the work of this parting, which isn't the easiest. They span 0.14 eV, or 13% of the largest."}}, "structure": {"about": "The lowest form at the boundary, relaxed in r²SCAN, in Å, from the guest outwards. The boundary is normal to z.", "cell": [[8.912, 0.0, 0.0], [0.0, 9.452, 0.0], [0.0, 0.0, 27.294]], "atoms": "Zn 0.00 0.00 0.00; Mo 0.00 -1.62 -2.00; Mo 0.00 -1.70 1.97; Mo -2.24 0.45 1.35; Mo 2.24 0.45 1.35; Mo -2.24 0.55 -1.32; Mo 2.24 0.55 -1.32; Mo 0.00 2.67 0.10; Mo 0.00 0.97 2.69; Mo 0.00 1.05 -2.66; Mo 2.14 -2.08 0.24; Mo -2.14 -2.08 0.24; Mo -2.23 -1.06 -3.42; Mo 2.23 -1.06 -3.42; Mo 2.23 3.02 1.97; Mo -2.23 3.02 1.97; Mo -2.23 -1.14 3.46; Mo 2.23 -1.14 3.46; Mo 2.23 3.10 -1.98; Mo -2.23 3.10 -1.98; Mo 0.00 -4.15 -1.34; Mo -4.46 -0.04 0.00; Mo 0.00 -4.27 1.38; Mo 0.00 -0.51 -4.93; Mo 0.00 3.58 3.45; Mo 0.00 -0.61 4.95; Mo 0.00 3.67 -3.42; Mo 2.22 1.60 -4.21; Mo -2.22 1.51 4.24; Mo 2.22 1.51 4.24; Mo -2.22 1.60 -4.21; Mo -2.23 -3.65 -2.72; Mo 2.23 -3.65 -2.72; Mo 2.23 -3.74 2.75; Mo -2.23 -3.74 2.76; Mo -4.46 -1.62 -2.02; Mo 4.45 2.59 0.18; Mo 4.46 -1.70 2.00; Mo -2.23 4.68 0.00; Mo 2.23 4.68 0.00; Mo 0.00 -3.12 -4.23; Mo -4.46 0.99 2.77; Mo 0.00 -3.22 4.26; Mo -4.45 1.08 -2.75; Mo 0.00 2.01 5.70; Mo 0.00 2.11 -5.67; Mo -4.45 -4.15 -1.35; Mo 4.46 -4.24 1.36; Mo -2.23 -2.61 -5.69; Mo 2.23 -2.61 -5.69; Mo 4.46 -0.51 -4.93; Mo 4.45 3.58 3.45; Mo 4.46 -0.61 4.95; Mo -2.23 -2.71 5.71; Mo 2.23 -2.71 5.72; Mo -4.46 3.68 -3.43; Mo -2.22 0.00 -6.39; Mo 2.22 0.00 -6.39; Mo -2.22 -0.09 6.43; Mo 2.22 -0.09 6.43; Mo -2.22 4.11 4.95; Mo 2.22 4.11 4.95; Mo 2.23 4.21 -4.93; Mo -2.23 4.21 -4.93; Mo -4.46 -3.12 -4.23; Mo -4.46 -3.21 4.26; Mo 0.00 -2.08 -7.19; Mo -4.46 2.01 5.72; Mo -4.46 2.12 -5.70; Mo 0.00 -2.18 7.22; Mo 0.00 4.62 6.43; Mo 0.00 0.53 -7.91; Mo 0.00 0.43 7.93; Mo 0.00 4.72 -6.40; Mo 2.23 2.55 7.22; Mo 2.23 2.64 -7.19; Mo -2.23 2.64 -7.19; Mo -2.23 2.55 7.23; Mo -4.45 -2.08 -7.19; Mo -4.46 -2.18 7.22; Mo -4.46 4.63 6.43; Mo -2.23 -1.56 -8.67; Mo 2.23 -1.56 -8.67; Mo -4.45 0.53 -7.91; Mo -4.46 0.43 7.93; Mo -4.46 -4.72 -6.40; Mo -2.23 -1.67 8.69; Mo 2.23 -1.67 8.69; Mo 0.00 3.06 8.68; Mo -2.23 -4.19 -7.91; Mo 2.23 -4.19 -7.91; Mo 0.00 3.16 -8.67; Mo -2.23 -4.29 7.93; Mo 2.23 -4.29 7.93; Mo 2.23 1.04 -9.37; Mo -2.23 1.04 -9.37; Mo -2.23 0.93 9.41; Mo 2.23 0.93 9.41; Mo 0.00 -3.69 -9.38; Mo 0.00 -3.79 9.41; Mo 0.00 -1.03 -10.17; Mo -4.45 3.06 8.69; Mo -4.45 3.16 -8.67; Mo 0.00 -1.13 10.20; Mo 0.00 1.57 -10.87; Mo 0.00 1.47 10.91; Mo -4.46 -3.69 -9.38; Mo -2.23 3.59 10.20; Mo 2.23 3.59 10.20; Mo -2.23 3.70 -10.17; Mo 2.23 3.70 -10.17; Mo -4.46 -3.79 9.41; Mo -4.45 -1.03 -10.17; Mo -4.45 -1.13 10.20; Mo -2.23 -3.15 -10.87; Mo 2.23 -3.16 -10.87; Mo -2.23 -3.26 10.91; Mo 2.23 -3.26 10.91; Mo -2.23 -0.56 11.62; Mo 2.23 -0.56 11.62; Mo -4.45 1.57 -10.87; Mo -2.23 -0.47 -11.64; Mo 2.23 -0.47 -11.64; Mo -4.45 1.47 10.91; Mo 0.00 4.16 11.62; Mo 0.00 4.26 -11.64; Mo 0.00 -2.63 -12.27; Mo 0.00 -2.74 12.30; Mo -2.23 2.10 -12.27; Mo 2.23 2.10 -12.27; Mo -2.23 1.99 12.30; Mo 2.23 1.99 12.30; Mo -4.46 4.16 11.62; Mo -4.45 4.26 -11.64; Mo -4.46 -2.63 -12.27; Mo -4.46 -2.74 12.30; Mo 0.00 -0.02 -13.43; Mo 0.00 2.61 13.64; Mo -2.23 -2.12 13.64; Mo 2.23 -2.12 13.64; Mo -4.46 -0.02 -13.43; Mo -2.23 4.71 -13.43; Mo 2.23 4.71 -13.43; Mo -4.46 2.61 13.64"}, "run_times": ["relaxations with the learned potential PET-MAD, which propose the guest's sites, 3 runs (128 to 144 atoms): 49 to 128 s each on 16 vCPUs (AMD EPYC, Intel Xeon).", "r²SCAN relaxation, 12 runs (128 to 144 atoms): 177 to 1,192 s each on 8 vCPUs (AMD EPYC).", "r²SCAN single point, with a search for lower electronic states, in the DFT code (128 atoms): 340 s on 16 vCPUs (AMD EPYC).", "r²SCAN single point, with a search for lower electronic states, in the DFT code, 8 runs (128 to 145 atoms): 38 to 101 s each on one H200.", "PBEsol stresses of the perfect crystal, for its lattice, in the DFT code (1 atoms): 5 s on 16 vCPUs (AMD EPYC).", "PBEsol single point, with a search for lower electronic states, in the DFT code, 3 runs (128 to 145 atoms): 22 to 34 s each on one H200.", "PBEsol single point, with a search for lower electronic states, in the DFT code, 2 runs (128 to 144 atoms): 144 to 545 s each on 16 vCPUs (AMD EPYC).", "RPBE stresses of the perfect crystal, for its lattice, in the DFT code (1 atoms): 4 s on 16 vCPUs (AMD EPYC).", "RPBE single point, with a search for lower electronic states, in the DFT code, 4 runs (128 to 145 atoms): 20 to 40 s each on one H200.", "RPBE single point, with a search for lower electronic states, in the DFT code, 2 runs (128 to 144 atoms): 100 to 686 s each on 16 vCPUs (AMD EPYC).", "r²SCAN single point, with a search for lower electronic states, in the DFT code, 3 runs (144 atoms): 55 to 96 s each on one H100.", "PBEsol single point, with a search for lower electronic states, in the DFT code, 2 runs (144 atoms): 26 to 27 s each on one H100.", "r²SCAN relaxation, 5 runs (144 to 145 atoms): 18 to 20 s each on one H200.", "RPBE single point, with a search for lower electronic states, in the DFT code (144 atoms): 38 s on one H100."]}